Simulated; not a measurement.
{"series": "Pairs of Li on a site of Ga with a defect on a site of Ga in wurtzite GaN, at the charge +1", "what_changes": "the partner", "about": "These values are gathered from the members' own records, and the series may have further members that aren't given here. A pair of members is compared in the methods that have both. The methods disagree on it if two put it in opposite orders, each by more than any stated margin, and it's otherwise too close to tell if one is within that margin. Signs are counted likewise. A percentage is null where the mean size is within the margin. Agreement between methods doesn't show that they're right.", "quantities": [{"quantity": "the relaxation volume with the Fermi level tied to the conduction band's edge, in Å³", "methods_and_checks": ["Plane-wave PAW DFT, from supercells' stresses, with each method on its own lattice. Against measurements, and as a share of their mean size, HSE06 missed the volumes of 12 dopants in Si, Ge, GaAs and diamond by 20% on average, the pressure shifts of 16 levels in Si, Ge, GaAs and InP by 19%, and the traceless dipoles of 6 defects in Si and diamond by 26%, with every clear sign right. Most of those levels' shifts are largely the band's own. No other host was checked, and so no oxide or nitride."], "members": [{"member": "Ge on a site of Ga", "HSE06": 8.6, "DD-r²SCAN": 8.5, "HSEsol": 8.0}, {"member": "Si on a site of Ga", "HSE06": 4.2, "DD-r²SCAN": 4.3, "r²SCAN": 1.8}, {"member": "Sn on a site of Ga", "HSE06": 15.5, "DD-r²SCAN": 15.4, "r²SCAN": 13.3}], "agreement": {"margin": 0.7, "all methods": {"on_each_member's_sign": {"agree": 3, "disagree": 0}, "on_each_pair's_order": {"agree": 3, "disagree": 0}}, "DD-r²SCAN against HSE06": {"on_each_member's_sign": {"agree": 3, "disagree": 0}, "on_each_pair's_order": {"agree": 3, "disagree": 0}, "mean_difference": -0.0333, "mean_absolute_difference_as_percent_of_the_mean_size": 1.1, "mean_absolute_difference_in_changes_between_members_as_percent_of_their_mean_size": 1.8}, "r²SCAN against HSE06": {"on_each_member's_sign": {"agree": 2, "disagree": 0}, "on_each_pair's_order": {"agree": 1, "disagree": 0}, "mean_difference": -2.3, "mean_absolute_difference_as_percent_of_the_mean_size": 23.4, "mean_absolute_difference_in_changes_between_members_as_percent_of_their_mean_size": 1.8}}}]}